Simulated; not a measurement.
{"series": "Wet etching by F⁻, with 3 further water molecules: Si–H, with F or SiH₃ on the centre", "what_changes": "the number of SiH₃ groups on the centre", "about": "These values are gathered from the members' own records, and the series may have further members that aren't given here. A pair of members is compared in the methods that have both. The methods disagree on it if two put it in opposite orders, each by more than any stated margin, and it's otherwise too close to tell if one is within that margin. Signs are counted likewise. A percentage is null where the mean size is within the margin. Agreement between methods doesn't show that they're right.", "quantities": [{"quantity": "the free-energy barrier at 25 °C, in kJ/mol, as the largest rise from the separate reactants, their complex or an intermediate", "methods_and_checks": ["Each cluster is a free molecule, whose name gives the bond that breaks after a dash, or as atoms 1 and 2 of its SMILES, and one step's rate isn't a film's etch rate. The functionals' values are def2-TZVPD single points by PySCF 2.15.1, in SMD water unless another continuum is named, on B3LYP-D4's structures, which a learned potential proposed, and with B3LYP-D4's vibrations. Any CCSD(T) is Psi4 1.11's DLPNO, with MP2's correction to the basis limit and ωB97M-V's solvation. The separate reactants are the cluster alone, and the etchant with its waters, each at 1 mol/L but for water, which is pure. Every method's barrier is along the path whose top is the lowest found by ωB97M-V, though it may start from a minimum beside that path, and every method's highest free energy is on that same path, which needn't be the lowest by the other methods. These calculations missed their check against measurements. ωB97M-V's barriers are 13 kJ/mol (17%) off on average for molecules in water, and order 49 of 53 clearly different pairs rightly, but its differences are about as far off as the measured ones are large. Against films' etch rates it's 27 kJ/mol (30%) off for Si, Ge and their compounds, and 44 (54%) too low for metals' oxides. It orders only 24 of 35 clear pairs of films rightly, and wrongly makes nitride faster than silica in dilute HF, and Ge slower than Si in H₂O₂."], "members": [{"member": "SiF₃–H", "note": "Associative.", "ωB97M-V": 76.2, "PBE0-D3(BJ)": 66.2, "r²SCAN-D4": 53.6, "LC-ωPBE-D3(BJ)": 71.2, "CCSD(T)": 88.3, "ωB97M-V in C-PCM": 76.9}, {"member": "Si(SiH₃)F₂–H", "note": "Associative.", "ωB97M-V": 92.7, "PBE0-D3(BJ)": 91.4, "r²SCAN-D4": 86.7, "LC-ωPBE-D3(BJ)": 92.0, "CCSD(T)": 100.0, "ωB97M-V in C-PCM": 89.8}, {"member": "Si(SiH₃)₃–H", "note": "Direct.", "ωB97M-V": 129.8, "PBE0-D3(BJ)": 132.6, "r²SCAN-D4": 122.6, "LC-ωPBE-D3(BJ)": 137.1, "CCSD(T)": 140.4, "ωB97M-V in C-PCM": 141.3}], "agreement": {"margin": 4.0, "all methods": {"on_each_member's_sign": {"agree": 3, "disagree": 0}, "on_each_pair's_order": {"agree": 3, "disagree": 0}}, "PBE0-D3(BJ) against ωB97M-V": {"on_each_member's_sign": {"agree": 3, "disagree": 0}, "on_each_pair's_order": {"agree": 3, "disagree": 0}, "mean_difference": -2.83, "mean_absolute_difference_as_percent_of_the_mean_size": 4.7, "mean_absolute_difference_in_changes_between_members_as_percent_of_their_mean_size": 23.9}, "r²SCAN-D4 against ωB97M-V": {"on_each_member's_sign": {"agree": 3, "disagree": 0}, "on_each_pair's_order": {"agree": 3, "disagree": 0}, "mean_difference": -11.9, "mean_absolute_difference_as_percent_of_the_mean_size": 12.0, "mean_absolute_difference_in_changes_between_members_as_percent_of_their_mean_size": 31.0}, "LC-ωPBE-D3(BJ) against ωB97M-V": {"on_each_member's_sign": {"agree": 3, "disagree": 0}, "on_each_pair's_order": {"agree": 3, "disagree": 0}, "mean_difference": 0.533, "mean_absolute_difference_as_percent_of_the_mean_size": 4.4, "mean_absolute_difference_in_changes_between_members_as_percent_of_their_mean_size": 22.9}, "CCSD(T) against ωB97M-V": {"on_each_member's_sign": {"agree": 3, "disagree": 0}, "on_each_pair's_order": {"agree": 3, "disagree": 0}, "mean_difference": 10.0, "mean_absolute_difference_as_percent_of_the_mean_size": 10.0, "mean_absolute_difference_in_changes_between_members_as_percent_of_their_mean_size": 9.0}, "ωB97M-V in C-PCM against ωB97M-V": {"on_each_member's_sign": {"agree": 3, "disagree": 0}, "on_each_pair's_order": {"agree": 3, "disagree": 0}, "mean_difference": 3.1, "mean_absolute_difference_as_percent_of_the_mean_size": 5.1, "mean_absolute_difference_in_changes_between_members_as_percent_of_their_mean_size": 26.9}}}, {"quantity": "the path's highest free energy above the separate reactants at 25 °C, in kJ/mol", "methods_and_checks": ["Each cluster is a free molecule, whose name gives the bond that breaks after a dash, or as atoms 1 and 2 of its SMILES, and one step's rate isn't a film's etch rate. The functionals' values are def2-TZVPD single points by PySCF 2.15.1, in SMD water unless another continuum is named, on B3LYP-D4's structures, which a learned potential proposed, and with B3LYP-D4's vibrations. Any CCSD(T) is Psi4 1.11's DLPNO, with MP2's correction to the basis limit and ωB97M-V's solvation. The separate reactants are the cluster alone, and the etchant with its waters, each at 1 mol/L but for water, which is pure. Every method's barrier is along the path whose top is the lowest found by ωB97M-V, though it may start from a minimum beside that path, and every method's highest free energy is on that same path, which needn't be the lowest by the other methods. These calculations missed their check against measurements. ωB97M-V's barriers are 13 kJ/mol (17%) off on average for molecules in water, and order 49 of 53 clearly different pairs rightly, but its differences are about as far off as the measured ones are large. Against films' etch rates it's 27 kJ/mol (30%) off for Si, Ge and their compounds, and 44 (54%) too low for metals' oxides. It orders only 24 of 35 clear pairs of films rightly, and wrongly makes nitride faster than silica in dilute HF, and Ge slower than Si in H₂O₂."], "members": [{"member": "SiF₃–H", "ωB97M-V": 41.6, "PBE0-D3(BJ)": 38.5, "r²SCAN-D4": 28.2, "LC-ωPBE-D3(BJ)": 43.3, "CCSD(T)": 57.7, "ωB97M-V in C-PCM": 39.1}, {"member": "Si(SiH₃)F₂–H", "ωB97M-V": 77.5, "PBE0-D3(BJ)": 82.0, "r²SCAN-D4": 72.5, "LC-ωPBE-D3(BJ)": 83.5, "CCSD(T)": 91.1, "ωB97M-V in C-PCM": 70.8}, {"member": "Si(SiH₃)₃–H", "ωB97M-V": 129.8, "PBE0-D3(BJ)": 132.6, "r²SCAN-D4": 122.6, "LC-ωPBE-D3(BJ)": 137.1, "CCSD(T)": 140.4, "ωB97M-V in C-PCM": 141.3}], "agreement": {"margin": 4.0, "all methods": {"on_each_member's_sign": {"agree": 3, "disagree": 0}, "on_each_pair's_order": {"agree": 3, "disagree": 0}}, "PBE0-D3(BJ) against ωB97M-V": {"on_each_member's_sign": {"agree": 3, "disagree": 0}, "on_each_pair's_order": {"agree": 3, "disagree": 0}, "mean_difference": 1.4, "mean_absolute_difference_as_percent_of_the_mean_size": 4.2, "mean_absolute_difference_in_changes_between_members_as_percent_of_their_mean_size": 8.6}, "r²SCAN-D4 against ωB97M-V": {"on_each_member's_sign": {"agree": 3, "disagree": 0}, "on_each_pair's_order": {"agree": 3, "disagree": 0}, "mean_difference": -8.53, "mean_absolute_difference_as_percent_of_the_mean_size": 10.3, "mean_absolute_difference_in_changes_between_members_as_percent_of_their_mean_size": 9.5}, "LC-ωPBE-D3(BJ) against ωB97M-V": {"on_each_member's_sign": {"agree": 3, "disagree": 0}, "on_each_pair's_order": {"agree": 3, "disagree": 0}, "mean_difference": 5.0, "mean_absolute_difference_as_percent_of_the_mean_size": 6.0, "mean_absolute_difference_in_changes_between_members_as_percent_of_their_mean_size": 6.3}, "CCSD(T) against ωB97M-V": {"on_each_member's_sign": {"agree": 3, "disagree": 0}, "on_each_pair's_order": {"agree": 3, "disagree": 0}, "mean_difference": 13.4, "mean_absolute_difference_as_percent_of_the_mean_size": 16.2, "mean_absolute_difference_in_changes_between_members_as_percent_of_their_mean_size": 6.2}, "ωB97M-V in C-PCM against ωB97M-V": {"on_each_member's_sign": {"agree": 3, "disagree": 0}, "on_each_pair's_order": {"agree": 3, "disagree": 0}, "mean_difference": 0.767, "mean_absolute_difference_as_percent_of_the_mean_size": 8.3, "mean_absolute_difference_in_changes_between_members_as_percent_of_their_mean_size": 20.6}}}]}